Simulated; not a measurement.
{"property": "energy of slip along a plane", "host": "RhAl", "host_structure": "B2", "slip": "slip by [0 0 1] on (1 1 0)", "condition": "−3% of normal strain", "series": ["The slip by [0 0 1] on (1 1 0) in B2 RhAl, by normal strain"], "definition": "It's the generalised stacking-fault energy: the excess over the perfect crystal, for each unit of area, as the crystal above a plane slips on that below. Its highest value is the unstable fault energy, and isn't a dislocation's Peierls barrier. On the straight path the atoms and the cell relax only along the normal. Its second half mirrors its first. On the free path they also relax sideways, at right angles to the vector. No atom relaxes along the vector, and the plane keeps its smallest cell, so a lower route may exist. The strain lies along the normal, with the plane's lattice held. Every functional's energy is at r²SCAN's constant normal stress, and counts the work done against that, which is most of the strain's effect, so their agreement on it says little.", "method": "r²SCAN, with plane waves and PAW, in a leaning periodic cell of 22 atoms with no vacuum, and one slip plane in its 22 Å. The learned potential PET-MAD mapped 121 shifts, up to 1.0 Å to either side of the straight path, in the unstrained neutral crystal. Its lowest route gave the free path's starts. The plane waves faded out smoothly about a cutoff of 450 eV, with Gaussian smearing of 0.2 eV, and energies are taken to zero width. It was relaxed on 11×8×1 (generalised) k-points, and its energy is on 19×13×2 (generalised). The DFT code's search for lower electronic states ran on each final structure, and included magnetic ones. PBEsol, RPBE and LDA repeated the highest points as single points on r²SCAN's structures, at 360, 360 and 360 eV. The structures were scaled by 0.998 for PBEsol, 1.014 for RPBE and 0.990 for LDA, which brings the pure host to that functional's own volume. There is no spin–orbit coupling, and no vibration or temperature. Neighbours are listed out to 3.15 Å, or to 1.22 times the nearest one's distance if that is more.", "known_errors": "The energy of slip hasn't been checked against measurements. Cells half as long again moved six curves' tops by 0.3% on average. A search on a wider grid, with about four times the points, found no lower unbroken path for any of 20 curves drawn at random. The effect of strain or of carriers hasn't been checked against measurements.", "geometry_r2SCAN": {"vector_in_the_printed_cells_ang": [-2.979, 0.0, 0.0], "its_length_ang": 2.979, "gap_between_the_atomic_planes_ang": 2.043}, "straight_path": {"highest_energy_mJ_per_m2": {"r2SCAN": 1936, "PBEsol": 1902, "RPBE": 1680, "LDA": 1932}, "agreement": "The methods agree on the sign. They span 256, or 14% of their mean size.", "its_share_of_the_vector": 0.5, "steepest_slope_r2SCAN_GPa": 20.59, "curve_r2SCAN": {"share_of_the_vector": [0.1, 0.2, 0.3, 0.4, 0.5], "energy_mJ_per_m2": [266, 842, 1410, 1799, 1936], "restoring_stress_GPa": [16.23, 20.46, 16.48, 8.89, 0.0], "expansion_along_the_normal_ang": [0.04, 0.13, 0.22, 0.28, 0.3], "shortest_distance_across_the_plane_ang": ["Rh–Al 2.41", "Rh–Al 2.37", "Rh–Al 2.37", "Rh–Al 2.38", "Rh–Al 2.39"]}, "at_the_highest_point_r2SCAN": {"on_the_coarser_mesh_mJ_per_m2": 1996, "nearest_inequivalent_atoms": [{"element": "Rh", "height_ang": -3.18, "neighbours_ang": "2 Al at 2.485, 2 Al at 2.515, 4 Al at 2.581, 2 Rh at 2.913, 4 Rh at 2.981", "bader_charge_e": -2.3}, {"element": "Al", "height_ang": -3.11, "neighbours_ang": "2 Rh at 2.527, 2 Rh at 2.560, 4 Rh at 2.581, 2 Al at 2.849, 2 Al at 2.972, 2 Al at 2.979", "bader_charge_e": 2.19}, {"element": "Al", "height_ang": -1.19, "neighbours_ang": "1 Rh at 2.385, 2 Rh at 2.485, 4 Rh at 2.583, 2 Al at 2.849, 2 Al at 2.979", "bader_charge_e": 2.03}, {"element": "Rh", "height_ang": -1.07, "neighbours_ang": "1 Al at 2.385, 2 Al at 2.527, 4 Al at 2.583, 4 Rh at 2.981", "bader_charge_e": -1.96}, {"element": "Rh", "height_ang": 1.19, "neighbours_ang": "1 Al at 2.385, 2 Al at 2.527, 4 Al at 2.583, 4 Rh at 2.981", "bader_charge_e": -1.96}, {"element": "Al", "height_ang": 1.31, "neighbours_ang": "1 Rh at 2.385, 2 Rh at 2.485, 4 Rh at 2.583, 2 Al at 2.849, 2 Al at 2.979", "bader_charge_e": 2.03}], "cell_ang": [[2.979, 0.0, 0.0], [0.0, 4.213, 0.0], [-1.489, -2.106, 22.774]], "atoms_ang": ["Rh 0.000 2.106 1.013", "Al 1.489 0.000 1.011", "Rh 0.000 0.000 3.051", "Al 1.489 2.106 3.060", "Rh 0.000 2.106 5.101", "Al 1.489 0.000 5.087", "Rh 0.000 0.000 7.113", "Al 1.489 2.106 7.183", "Rh 0.000 2.106 9.225", "Al 1.489 0.000 9.102", "Rh 1.489 0.000 11.488", "Al 0.000 2.106 11.610", "Rh 1.489 2.106 13.599", "Al 0.000 0.000 13.529", "Rh 1.489 0.000 15.611", "Al 0.000 2.106 15.625", "Rh 1.489 2.106 17.661", "Al 0.000 0.000 17.652", "Rh 1.489 0.000 19.700", "Al 0.000 2.106 19.702", "Rh 1.489 2.106 21.743", "Al 0.000 0.000 21.743"]}}, "free_path": "It leapt 1.0 Å sideways between two points, past a ridge that wasn't calculated, so it gives no barrier.", "perfect_crystal_r2SCAN": {"space_group": "Pm-3m (221)", "unstrained_cell_to_which_the_indices_refer": {"a_ang": 2.979, "b_ang": 2.979, "c_ang": 2.979, "alpha": 90.0, "beta": 90.0, "gamma": 90.0}, "bulk_modulus_at_fixed_shape_and_sites_GPa": 213, "stress_xx_yy_zz_GPa_tension_positive": [-5.2, -4.1, -12.2], "atoms": [{"element": "Rh", "neighbours_ang": "4 Al at 2.528, 4 Al at 2.580, 4 Rh at 2.934, 2 Rh at 2.979", "bader_charge_e": -2.19}, {"element": "Al", "neighbours_ang": "4 Rh at 2.528, 4 Rh at 2.580, 4 Al at 2.934, 2 Al at 2.979", "bader_charge_e": 2.19}]}, "run_times": ["r²SCAN relaxation of the perfect crystal, in the DFT code (2 atoms): 13 s on 8 vCPUs (AMD EPYC).", "a search of paths of slip on the learned potential PET-MAD (12 atoms): 22 s on 16 vCPUs (AMD EPYC).", "r²SCAN single points of the perfect crystal, in the DFT code (22 atoms): 271 s on 8 vCPUs (AMD EPYC).", "r²SCAN relaxations and single points along a slip, in the DFT code, 3 runs (22 atoms): 1,163 to 4,085 s each on 16 vCPUs (Intel Xeon, Intel Xeon 6975P-C, Intel Xeon Platinum 8488C).", "PBEsol search for the perfect crystal's volume, in the DFT code (2 atoms): 5 s on 8 vCPUs (AMD EPYC).", "PBEsol single points on r²SCAN's structures, in the DFT code (22 atoms): 195 s on 16 vCPUs (Intel Xeon).", "RPBE search for the perfect crystal's volume, in the DFT code (2 atoms): 7 s on 8 vCPUs (AMD EPYC).", "RPBE single points on r²SCAN's structures, in the DFT code (22 atoms): 280 s on 16 vCPUs (Intel Xeon).", "LDA search for the perfect crystal's volume, in the DFT code (2 atoms): 5 s on 8 vCPUs (AMD EPYC).", "LDA single points on r²SCAN's structures, in the DFT code (22 atoms): 162 s on 16 vCPUs (AMD EPYC)."]}